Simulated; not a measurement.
{"property": "wetting of a surface by a metal: the energies of its first pseudomorphic layers", "metal": "W", "substrate": "bare WC(0001), ending in W", "series": ["Whole layers on bare WC(0001), ending in W, by the metal", "Whole layers of W, by the substrate"], "slab": "The slab was cut from the bulk crystal, with 7 atomic layers, and W outermost on both sides. The lowest 3 are held at the bulk's places. Its cell has 7 atoms.", "method": "Plane-wave PAW DFT, with a dipole correction, a 16×16 k-mesh and 0.15 eV of Gaussian smearing, from which the energies are extrapolated to none. r²SCAN+rVV10 (cutoff 450 eV) chose the structures. PBEsol (420 eV), rev-vdW-DF2 (420 eV) and RPBE (420 eV) relaxed those again wherever they give a value, with no wider search. All are on r²SCAN+rVV10's lattice. In the DFT code each final energy had a search for lower electronic states with collinear spins, which doesn't try every magnetic order. There is no spin–orbit, zero-point or thermal term, and no vibrations were calculated. The free atom is in each method's lowest state, which needn't be the real atom's.", "search": "Each layer has one atom in the face's smallest cell. It was relaxed from several symmetric places on each of the lowest stacks so far. Each method then relaxed the best again from a shifted start with no symmetry, while the other places may be saddles. The face's smallest cell allows nothing with a longer period, such as a slightly denser or looser layer, a dislocation, a ripple, or an alloy or antiferromagnetic order within a layer, any of which could lie lower. The clean face is unreconstructed too, which favours wetting where the real one reconstructs.", "definitions": "A layer's energy is the best stack's with it less the best without it, for each atom, over the unstrained bulk metal. If the first is negative, a whole layer is lower than large islands on this bare surface, so the metal wets it in equilibrium. If it's positive, this pseudomorphic layer alone doesn't wet.", "known_errors": "This method missed our own mark against measurements. In r²SCAN+rVV10 the first layer's sign gave the observed growth in 29 of 35 pairs, and wrongly said 'wets' in 1 and 'does not wet' in 5, while guessing that metals alone are wetted gets 29. Most of the latter misses are cobalt's. Real growth needn't be in equilibrium, and no nitride or carbide was among those pairs. On twelve of their own faces, metals' layers, which should be zero, were within 0.04 eV of it (about 1% of their cohesive energies). The smallest cell can hold a layer that isn't stable. ", "layers'_energies_over_the_bulk_metal_eV": {"layer 1": {"r²SCAN+rVV10": 0.62, "PBEsol": 0.59, "rev-vdW-DF2": 0.54, "RPBE": 0.54}, "layer 2": {"r²SCAN+rVV10": 0.18, "PBEsol": 0.14, "rev-vdW-DF2": 0.15, "RPBE": 0.16}, "layer 3": {"r²SCAN+rVV10": 0.36, "PBEsol": 0.35, "rev-vdW-DF2": 0.33, "RPBE": 0.32}}, "agreement_on_the_sign": {"layer 1": "all 4 methods agree", "layer 2": "all 4 methods agree", "layer 3": "all 4 methods agree"}, "first_layer's_change_of_the_surface_energy_J_per_m2": {"r²SCAN+rVV10": 1.35, "PBEsol": 1.29, "rev-vdW-DF2": 1.18, "RPBE": 1.18}, "first_layer's_binding_against_free_atoms_eV": {"r²SCAN+rVV10": 7.73, "PBEsol": 8.55, "rev-vdW-DF2": 8.19, "RPBE": 7.12}, "free_atom's_unpaired_electrons": {"r²SCAN+rVV10": 6.0, "PBEsol": 6.0, "rev-vdW-DF2": 6.0, "RPBE": 6.0}, "bulk_metal_cohesive_energy_eV": {"r²SCAN+rVV10": 8.35, "PBEsol": 9.14, "rev-vdW-DF2": 8.73, "RPBE": 7.65}, "in_r²SCAN+rVV10": {"surface_cell_ang": [[2.518, 1.454], [-2.518, 1.454]], "bulk_metal": "bcc, with a = 3.162 Å", "principal_strains_of_the_layers_percent": {"against its own bcc (110)": [12.6, -8.0], "against fcc (111) at the same volume per atom": [3.2, 3.2]}, "clean_slab": {"work_function_eV": 5.12}, "with 1 layer": {"neighbours_beneath_from_the_first_layer_up": ["1 W at 2.56 Å and 1 W at 2.70 Å"], "top_layer's_other_places_over_this_one_eV": {"1 W at 2.63 Å and 2 W at 3.01 Å": 0.07, "3 W at 2.90 Å, and straight above C at a depth of 3.75 Å": 0.13, "3 W at 2.87 Å": 0.2}, "bader_charges_from_the_first_layer_up_e": [-0.08], "Hirshfeld_moments_from_the_first_layer_up_muB": [0.0], "top_layer's_d_band_centre_within_-10_to_8_eV_of_the_Fermi_level_eV": 0.14, "work_function_eV": 4.82, "atoms_ang": ["W 0.000 0.000 2.000", "C -0.839 1.454 3.416", "W 0.000 0.000 4.833", "C -0.839 1.454 6.250", "W 0.002 0.002 7.667", "C -0.835 1.450 9.084", "W 0.032 -0.038 10.503", "W 2.569 0.087 12.694"]}, "with 2 layers": {"neighbours_beneath_from_the_first_layer_up": ["2 W at 2.73 Å", "2 W at 2.56 Å"], "bader_charges_from_the_first_layer_up_e": [0.01, -0.05], "Hirshfeld_moments_from_the_first_layer_up_muB": [0.0, 0.0], "top_layer's_d_band_centre_within_-10_to_8_eV_of_the_Fermi_level_eV": 0.04, "work_function_eV": 4.7, "atoms_ang": ["W 0.000 0.000 2.000", "C -0.839 1.454 3.416", "W 0.000 0.000 4.833", "C -0.839 1.454 6.252", "W -0.001 0.000 7.669", "C -0.840 1.454 9.095", "W 0.007 0.000 10.491", "W 2.311 0.000 12.798", "W 4.782 0.000 14.904"]}, "with 3 layers": {"neighbours_beneath_from_the_first_layer_up": ["2 W at 2.71 Å", "2 W at 2.67 Å", "2 W at 2.58 Å, and straight above W at a depth of 4.36 Å"], "bader_charges_from_the_first_layer_up_e": [-0.04, 0.05, -0.05], "Hirshfeld_moments_from_the_first_layer_up_muB": [0.0, 0.0, 0.0], "top_layer's_d_band_centre_within_-10_to_8_eV_of_the_Fermi_level_eV": 0.03, "work_function_eV": 4.71, "atoms_ang": ["W 0.000 0.000 2.000", "C -0.839 1.454 3.416", "W 0.000 0.000 4.833", "C -0.840 1.453 6.251", "W -0.002 -0.001 7.669", "C -0.836 1.453 9.093", "W 0.008 -0.001 10.493", "W 2.413 -0.002 12.779", "W 4.878 -0.002 15.015", "W 7.374 -0.002 17.141"]}}, "run_times": ["r²SCAN+rVV10 relaxation of a clean slab (7 atoms): 46 s on 16 vCPUs (AMD EPYC).", "r²SCAN+rVV10 relaxation of whole layers, with the search for lower states, in the DFT code, 33 runs (8 to 10 atoms): 85 to 175 s each on 8 vCPUs (AMD EPYC).", "r²SCAN+rVV10 relaxation of whole layers from a shifted start, with no symmetry, in the DFT code, 3 runs (8 to 10 atoms): 36 to 86 s each on 8 vCPUs (AMD EPYC, Intel Xeon).", "PBEsol relaxation of a clean slab (7 atoms): 4 s on 16 vCPUs (AMD EPYC).", "PBEsol relaxation of whole layers, with the search for lower states, in the DFT code, 3 runs (8 to 10 atoms): 50 to 67 s each on 8 vCPUs (AMD EPYC).", "PBEsol relaxation of whole layers from a shifted start, with no symmetry, in the DFT code, 3 runs (8 to 10 atoms): 24 to 33 s each on 8 vCPUs (AMD EPYC).", "rev-vdW-DF2 relaxation of a clean slab (7 atoms): 7 s on 16 vCPUs (AMD EPYC).", "rev-vdW-DF2 relaxation of whole layers, with the search for lower states, in the DFT code, 3 runs (8 to 10 atoms): 49 to 78 s each on 8 vCPUs (AMD EPYC).", "rev-vdW-DF2 relaxation of whole layers from a shifted start, with no symmetry, in the DFT code, 3 runs (8 to 10 atoms): 30 to 33 s each on 8 vCPUs (AMD EPYC).", "RPBE relaxation of a clean slab (7 atoms): 4 s on 16 vCPUs (AMD EPYC).", "RPBE relaxation of whole layers, with the search for lower states, in the DFT code, 3 runs (8 to 10 atoms): 50 to 61 s each on 8 vCPUs (AMD EPYC).", "RPBE relaxation of whole layers from a shifted start, with no symmetry, in the DFT code, 3 runs (8 to 10 atoms): 25 to 37 s each on 8 vCPUs (AMD EPYC).", "r²SCAN+rVV10 single point of a clean slab, with the search for lower states, in the DFT code (7 atoms): 42 s on 16 vCPUs (AMD EPYC).", "r²SCAN+rVV10 states of a free atom in the DFT code (1 atoms): 31 s on 8 vCPUs (AMD EPYC).", "r²SCAN+rVV10 relaxation of a bulk metal in the DFT code (1 atoms): 9 s on 8 vCPUs (AMD EPYC).", "PBEsol single point of a clean slab, with the search for lower states, in the DFT code (7 atoms): 22 s on 16 vCPUs (AMD EPYC).", "PBEsol states of a free atom in the DFT code (1 atoms): 13 s on 8 vCPUs (AMD EPYC).", "PBEsol relaxation of a bulk metal in the DFT code (1 atoms): 8 s on 8 vCPUs (AMD EPYC).", "rev-vdW-DF2 single point of a clean slab, with the search for lower states, in the DFT code (7 atoms): 25 s on 16 vCPUs (AMD EPYC).", "rev-vdW-DF2 states of a free atom in the DFT code (1 atoms): 30 s on 8 vCPUs (AMD EPYC).", "rev-vdW-DF2 relaxation of a bulk metal in the DFT code (1 atoms): 12 s on 8 vCPUs (AMD EPYC).", "RPBE single point of a clean slab, with the search for lower states, in the DFT code (7 atoms): 21 s on 16 vCPUs (AMD EPYC).", "RPBE states of a free atom in the DFT code (1 atoms): 13 s on 8 vCPUs (AMD EPYC).", "RPBE relaxation of a bulk metal in the DFT code (1 atoms): 7 s on 8 vCPUs (AMD EPYC)."]}